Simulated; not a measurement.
{"series": "Guests on sites of As at the extrinsic stacking fault on (1 1 1) in zinc-blende GaAs", "what_changes": "the guest", "about": "These values are gathered from the members' own records, and the series may have further members that aren't given here. A pair of members is compared in the methods that have both. The methods disagree on it if two put it in opposite orders, each by more than any stated margin, and it's otherwise too close to tell if one is within that margin. Signs are counted likewise. A percentage is null where the mean size is within the margin. Agreement between methods doesn't show that they're right.", "quantities": [{"quantity": "the segregation energy on the site nearest the fault's middle, in eV", "methods_and_checks": [{"for": ["a vacancy of As, at a charge of +1", "O on a site of As, at a charge of +1", "S on a site of As, at a charge of +1", "Se on a site of As, at a charge of +1", "Te on a site of As, at a charge of +1"], "about": "Each energy is against a site far from the fault, and is negative where the fault binds the guest. The fault is polar: in r²SCAN an electron's potential energy steps by +0.003 eV across it, as the height rises towards the cation face. So a positive guest lies 0.003 eV higher anywhere below the fault, until free carriers screen the step. Its energies are shifted to count from the crystal on the other side, with the repeated cell's own field taken out. Every method takes r²SCAN's step, so they agree more than they otherwise would. r²SCAN relaxed a member in VASP 6.6.1, with plane waves and PAW, and any other functional is a single point on that structure, scaled to its own volume but for HSE06, which had one k-point and adds r²SCAN's change from that to its mesh. No segregation energy has been checked against a measurement. Any checks and tests that are quoted were made in another program, our DFT code, on like cells. On 33 cases in semiconductors, the two programs' segregation energies differed on average by 0.005 eV (2%) in r²SCAN and 0.004 (2%) in HSE06, and at most by 0.04 of 1.5 eV."}, {"for": ["C on a site of As, at a charge of −1", "Si on a site of As, at a charge of −1", "Ge on a site of As, at a charge of −1", "Sn on a site of As, at a charge of −1"], "about": "Each energy is against a site far from the fault, and is negative where the fault binds the guest. The fault is polar: in r²SCAN an electron's potential energy steps by +0.003 eV across it, as the height rises towards the cation face. So a negative guest lies 0.003 eV higher anywhere above the fault, until free carriers screen the step. Its energies are shifted to count from the crystal on the other side, with the repeated cell's own field taken out. Every method takes r²SCAN's step, so they agree more than they otherwise would. r²SCAN relaxed a member in VASP 6.6.1, with plane waves and PAW, and any other functional is a single point on that structure, scaled to its own volume but for HSE06, which had one k-point and adds r²SCAN's change from that to its mesh. No segregation energy has been checked against a measurement. Any checks and tests that are quoted were made in another program, our DFT code, on like cells. On 33 cases in semiconductors, the two programs' segregation energies differed on average by 0.005 eV (2%) in r²SCAN and 0.004 (2%) in HSE06, and at most by 0.04 of 1.5 eV."}, {"for": ["N on a site of As, neutral", "P on a site of As, neutral", "Sb on a site of As, neutral", "Bi on a site of As, neutral"], "about": "Each energy is against a site far from the fault, and is negative where the fault binds the guest. r²SCAN relaxed a member in VASP 6.6.1, with plane waves and PAW, and any other functional is a single point on that structure, scaled to its own volume but for HSE06, which had one k-point and adds r²SCAN's change from that to its mesh. No segregation energy has been checked against a measurement. Any checks and tests that are quoted were made in another program, our DFT code, on like cells. On 33 cases in semiconductors, the two programs' segregation energies differed on average by 0.005 eV (2%) in r²SCAN and 0.004 (2%) in HSE06, and at most by 0.04 of 1.5 eV."}], "members": [{"member": "a vacancy of As, at a charge of +1", "r2SCAN": -0.032, "HSE06": -0.035, "PBEsol": -0.034}, {"member": "C on a site of As, at a charge of −1", "r2SCAN": 0.025, "HSE06": 0.021, "PBEsol": 0.023}, {"member": "N on a site of As, neutral", "r2SCAN": 0.02, "HSE06": 0.015, "PBEsol": 0.018}, {"member": "O on a site of As, at a charge of +1", "r2SCAN": 0.021, "HSE06": 0.018, "PBEsol": 0.021}, {"member": "Si on a site of As, at a charge of −1", "r2SCAN": 0.008, "HSE06": 0.008, "PBEsol": 0.009}, {"member": "P on a site of As, neutral", "r2SCAN": -0.001, "HSE06": -0.001, "PBEsol": -0.001}, {"member": "S on a site of As, at a charge of +1", "r2SCAN": -0.001, "HSE06": -0.001, "PBEsol": -0.001}, {"member": "Ge on a site of As, at a charge of −1", "r2SCAN": 0.01, "HSE06": 0.01, "PBEsol": 0.012}, {"member": "Se on a site of As, at a charge of +1", "r2SCAN": -0.004, "HSE06": -0.003, "PBEsol": -0.004}, {"member": "Sn on a site of As, at a charge of −1", "r2SCAN": 0.004, "HSE06": 0.004, "PBEsol": 0.006}, {"member": "Sb on a site of As, neutral", "r2SCAN": -0.008, "HSE06": -0.008, "PBEsol": -0.009}, {"member": "Te on a site of As, at a charge of +1", "r2SCAN": -0.015, "HSE06": -0.014, "PBEsol": -0.017}, {"member": "Bi on a site of As, neutral", "r2SCAN": -0.004, "HSE06": -0.004, "PBEsol": -0.005}], "agreement": {"margin": 0.01, "all methods": {"on_each_member's_sign": {"agree": 5, "disagree": 0, "too_close_to_tell": 8}, "on_each_pair's_order": {"agree": 50, "disagree": 0, "too_close_to_tell": 28}}, "HSE06 against r2SCAN": {"on_each_member's_sign": {"agree": 5, "disagree": 0, "too_close_to_tell": 8}, "on_each_pair's_order": {"agree": 50, "disagree": 0, "too_close_to_tell": 28}, "mean_difference": -0.001, "mean_absolute_difference_as_percent_of_the_mean_size": 11.1, "mean_absolute_difference_in_changes_between_members_as_percent_of_their_mean_size": 11.6}, "PBEsol against r2SCAN": {"on_each_member's_sign": {"agree": 5, "disagree": 0, "too_close_to_tell": 8}, "on_each_pair's_order": {"agree": 52, "disagree": 0, "too_close_to_tell": 26}, "mean_difference": -0.000385, "mean_absolute_difference_as_percent_of_the_mean_size": 9.8, "mean_absolute_difference_in_changes_between_members_as_percent_of_their_mean_size": 9.2}}}, {"quantity": "the segregation energy on the next site, 2.0 Å from the fault's middle, in eV", "methods_and_checks": [{"for": ["a vacancy of As, at a charge of +1", "O on a site of As, at a charge of +1", "S on a site of As, at a charge of +1", "Se on a site of As, at a charge of +1", "Te on a site of As, at a charge of +1"], "about": "Each energy is against a site far from the fault, and is negative where the fault binds the guest. The fault is polar: in r²SCAN an electron's potential energy steps by +0.003 eV across it, as the height rises towards the cation face. So a positive guest lies 0.003 eV higher anywhere below the fault, until free carriers screen the step. Its energies are shifted to count from the crystal on the other side, with the repeated cell's own field taken out. Every method takes r²SCAN's step, so they agree more than they otherwise would. r²SCAN relaxed a member in VASP 6.6.1, with plane waves and PAW, and any other functional is a single point on that structure, scaled to its own volume but for HSE06, which had one k-point and adds r²SCAN's change from that to its mesh. No segregation energy has been checked against a measurement. Any checks and tests that are quoted were made in another program, our DFT code, on like cells. On 33 cases in semiconductors, the two programs' segregation energies differed on average by 0.005 eV (2%) in r²SCAN and 0.004 (2%) in HSE06, and at most by 0.04 of 1.5 eV."}, {"for": ["C on a site of As, at a charge of −1", "Si on a site of As, at a charge of −1", "Ge on a site of As, at a charge of −1", "Sn on a site of As, at a charge of −1"], "about": "Each energy is against a site far from the fault, and is negative where the fault binds the guest. The fault is polar: in r²SCAN an electron's potential energy steps by +0.003 eV across it, as the height rises towards the cation face. So a negative guest lies 0.003 eV higher anywhere above the fault, until free carriers screen the step. Its energies are shifted to count from the crystal on the other side, with the repeated cell's own field taken out. Every method takes r²SCAN's step, so they agree more than they otherwise would. r²SCAN relaxed a member in VASP 6.6.1, with plane waves and PAW, and any other functional is a single point on that structure, scaled to its own volume but for HSE06, which had one k-point and adds r²SCAN's change from that to its mesh. No segregation energy has been checked against a measurement. Any checks and tests that are quoted were made in another program, our DFT code, on like cells. On 33 cases in semiconductors, the two programs' segregation energies differed on average by 0.005 eV (2%) in r²SCAN and 0.004 (2%) in HSE06, and at most by 0.04 of 1.5 eV."}, {"for": ["N on a site of As, neutral", "P on a site of As, neutral", "Sb on a site of As, neutral", "Bi on a site of As, neutral"], "about": "Each energy is against a site far from the fault, and is negative where the fault binds the guest. r²SCAN relaxed a member in VASP 6.6.1, with plane waves and PAW, and any other functional is a single point on that structure, scaled to its own volume but for HSE06, which had one k-point and adds r²SCAN's change from that to its mesh. No segregation energy has been checked against a measurement. Any checks and tests that are quoted were made in another program, our DFT code, on like cells. On 33 cases in semiconductors, the two programs' segregation energies differed on average by 0.005 eV (2%) in r²SCAN and 0.004 (2%) in HSE06, and at most by 0.04 of 1.5 eV."}], "members": [{"member": "a vacancy of As, at a charge of +1", "r2SCAN": -0.043, "HSE06": -0.041, "PBEsol": -0.049}, {"member": "C on a site of As, at a charge of −1", "r2SCAN": 0.046, "HSE06": 0.037, "PBEsol": 0.038}, {"member": "N on a site of As, neutral", "r2SCAN": 0.014, "HSE06": 0.002, "PBEsol": 0.002}, {"member": "O on a site of As, at a charge of +1", "r2SCAN": -0.049, "HSE06": -0.056, "PBEsol": -0.055}, {"member": "Si on a site of As, at a charge of −1", "r2SCAN": 0.022, "HSE06": 0.02, "PBEsol": 0.023}, {"member": "P on a site of As, neutral", "r2SCAN": 0.008, "HSE06": 0.006, "PBEsol": 0.006}, {"member": "S on a site of As, at a charge of +1", "r2SCAN": -0.019, "HSE06": -0.018, "PBEsol": -0.021}, {"member": "Ge on a site of As, at a charge of −1", "r2SCAN": 0.016, "HSE06": 0.014, "PBEsol": 0.017}, {"member": "Se on a site of As, at a charge of +1", "r2SCAN": -0.024, "HSE06": -0.021, "PBEsol": -0.025}, {"member": "Sn on a site of As, at a charge of −1", "r2SCAN": -0.01, "HSE06": -0.009, "PBEsol": -0.005}, {"member": "Sb on a site of As, neutral", "r2SCAN": -0.019, "HSE06": -0.015, "PBEsol": -0.015}, {"member": "Te on a site of As, at a charge of +1", "r2SCAN": -0.035, "HSE06": -0.03, "PBEsol": -0.033}, {"member": "Bi on a site of As, neutral", "r2SCAN": -0.03, "HSE06": -0.026, "PBEsol": -0.025}], "agreement": {"margin": 0.01, "all methods": {"on_each_member's_sign": {"agree": 10, "disagree": 0, "too_close_to_tell": 3}, "on_each_pair's_order": {"agree": 60, "disagree": 0, "too_close_to_tell": 18}}, "HSE06 against r2SCAN": {"on_each_member's_sign": {"agree": 10, "disagree": 0, "too_close_to_tell": 3}, "on_each_pair's_order": {"agree": 62, "disagree": 0, "too_close_to_tell": 16}, "mean_difference": -0.00108, "mean_absolute_difference_as_percent_of_the_mean_size": 16.1, "mean_absolute_difference_in_changes_between_members_as_percent_of_their_mean_size": 18.2}, "PBEsol against r2SCAN": {"on_each_member's_sign": {"agree": 10, "disagree": 0, "too_close_to_tell": 3}, "on_each_pair's_order": {"agree": 60, "disagree": 0, "too_close_to_tell": 18}, "mean_difference": -0.00146, "mean_absolute_difference_as_percent_of_the_mean_size": 16.4, "mean_absolute_difference_in_changes_between_members_as_percent_of_their_mean_size": 18.4}}}]}